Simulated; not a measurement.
{"material": "P4₂/mnm MnF₂(100) on Pmc2₁ ScAlN₂(010) [wurtzite (10-10)]", "family": "junctions of semiconductors and insulators", "design": {"substrate": "ScAlN2", "film": "MnF2", "fit": 1}, "method": "One abrupt interface between two stoichiometric slabs in vacuum, at 0 K, with the film strained to the substrate. Indices are on the axes of each space group's standard setting. Each crystal was relaxed beforehand in r²SCAN+rVV10 in VASP. The learned potential PET-MAD ranked its faces and endings, and with D3 chose the arrangement, and but for magnetic metals and some other magnets set the film's thinning and inner displacements and each slab's far face, which DFT holds as they are. r²SCAN+rVV10 in our DFT code (PAW, 480 eV, dipole correction) relaxed up to 6 Å on each side of the interface, and the same atoms of each slab alone, for up to three pairs of endings. The values are those of the pair with the highest work of separation less the cost of its two cuts, which is the potential's less what the bare slabs gain in DFT. Band edges are those of the unstrained bulk crystals in HSE06, plus any spin–orbit shift from r²SCAN in VASP, lined up by the atoms' potentials in each slab's middle, and followed to the interface along any field there.", "check_against_measurements": {"summary": "The valence offsets were compared with published measurements on 103 pairs, whatever face was measured, and the conduction offsets on 40, many of them derived from measured gaps. They were 0.91 and 0.93 eV off (root mean square). Half of the valence offsets were within 0.38 eV, but 19 missed by over 1 eV, and the worst by 3.9 eV. Sorted afterwards, those with a face that is said to be made neutral by a partly filled plane, or with a warning of a field, did no better than predicting no change, and those with a gap of over 6 eV were about 1.2 eV off. The work and the dipole are unchecked. About a fifth of the library was added after this comparison: most of its magnets, ordered alloys and semimetals, every crystal of over 24 atoms, and those with Pr, Nd or a noble gas.", "properties": {"valence offset": {"bar": "missed, with a mean error in a change of 0.92 eV, against a bar of 0.35 and 1.76 for predicting no change", "least_change_taken_as_resolved": "0.95 eV"}, "conduction offset": {"bar": "missed, with a mean error in a change of 0.70 eV, against a bar of 0.35 and 1.42 for predicting no change", "least_change_taken_as_resolved": "0.95 eV"}}}, "warnings": ["HSE06 can miss a magnet's gap by over 1 eV. It makes those of iron(III)'s and chromium(III)'s oxides too wide, and those of manganese(II)'s compounds too narrow.", "Under this face, ScAlN₂'s ordered cell has planes with unlike shares of Sc and Al, where a random alloy's are alike. So its bare levels and the values belong to this ordering and ending, and needn't be the alloy's.", "ScAlN₂ is a small ordered cell, which stands for a crystal whose mixed atoms are usually disordered. Its gap and band edges may differ from a random one's by a few tenths of an eV.", "Nothing tests how far the two crystals would react in time, or whether this interface could be grown. Other faces, endings or oxygen contents can give very different values."], "substrate": {"formula": "ScAlN2", "space_group": "Pmc2_1", "lattice_lengths_A": [3.322, 5.916, 4.934], "face": "(010)", "cells_in_the_ending": 1, "outer_planes_before_relaxing": "ScN, AlN at 1.0 Å, AlN at 2.8 Å", "on_the_relaxed_bare_face": "each element's outermost atom lies at a depth of 0.0 Å for Sc, 0.0 Å for N and 0.9 Å for Al", "hse06_gap_eV": 4.21, "r2scan_rvv10_gap_without_spin_orbit_coupling_eV": 3.37, "spin_orbit_coupling_included": false, "bare_ionisation_energy_eV": 4.51, "bare_electron_affinity_eV": 0.3}, "film": {"formula": "MnF2", "space_group": "P4_2/mnm", "lattice_lengths_A": [4.835, 4.835, 3.29], "face": "(100)", "cells_in_the_ending": 1, "outer_planes_before_relaxing": "F, Mn at 0.9 Å, F at 1.9 Å, F at 2.4 Å", "on_the_relaxed_bare_face": "each element's outermost atom lies at a depth of 0.0 Å for F and 0.9 Å for Mn", "space_group_note": "The group is that without the spins. The cell was relaxed in a magnetic order of lower symmetry.", "note": "The lattice lengths are the unstrained crystal's, and the bare levels the strained film's.", "hse06_gap_eV": 4.82, "r2scan_rvv10_gap_without_spin_orbit_coupling_eV": 2.88, "spin_orbit_coupling_included": false, "bare_ionisation_energy_eV": 7.51, "bare_electron_affinity_eV": 2.69}, "fit": "1 cell of MnF₂(100) on 1 of ScAlN₂(010), with [001] along [100], in 16.4 Å² and 56 atoms; the film is strained by +2.0% and +1.0% in the plane and −1.7% along its normal", "values": {"valence_offset_eV": -0.73, "conduction_offset_eV": -0.12, "work_of_separation_J_per_m2": 2.5, "shortest_distance_across_A": 2.06, "interface_dipole_eV": 2.27, "alignment": "between types I and II, as the two conduction edges are nearly level"}, "standard_errors": {}, "definitions": {"valence_offset_eV": "The film's valence edge less the substrate's.", "conduction_offset_eV": "The film's conduction edge less the substrate's.", "work_of_separation_J_per_m2": "The energy to part the interface into two relaxed slabs, with the film still strained.", "shortest_distance_across_A": "The shortest distance between an atom of the substrate and one of the film.", "interface_dipole_eV": "How far joining raises the film's levels against the substrate's, from where a common vacuum level puts them."}, "search": ["the learned potential PET-MAD, with D3's dispersion, relaxed 32 placings, and has a work of separation of 2.32 J/m² for this one", "ScAlN₂ ends, before relaxing and in one cell of its face, in ScN, AlN at 1.0 Å, AlN at 2.8 Å", "MnF₂ ends, before relaxing and in one cell of its face, in F, Mn at 0.9 Å, F at 1.9 Å, F at 2.4 Å", "ScAlN₂'s indices are on its ordered cell's axes, and its (010) is the (10-10) face of its parent wurtzite", "the potential has no spin, and was given Zn in place of Mn", "in the search, magnetic MnF₂ kept its bulk's structure throughout"], "other_endings": [], "bonding": "shortest distance across 2.06 Å (Mn–N, the film's atom first); contacts within 1.17 times their covalent radii and 0.7 Å of both atoms' shortest: Mn–N 6.1 per nm² at 2.06 Å, F–Sc 12.2 per nm² at 2.29 Å", "magnetism": ["bulk MnF₂ is antiferromagnetic, with 4.6 µB on Mn, which came lowest from 7 collinear starts in VASP's r²SCAN before it was relaxed, by 15 meV for each magnetic atom; longer and non-collinear orders weren't tried, and the real crystal's may differ", "in our DFT code's spheres, which differ from VASP's, its magnetic atoms nearest the interface have 4.1 µB on Mn, against 4.1 µB on Mn at the bare face; inside the slab they have 4.2 µB on Mn", "MnF₂'s cells are counted as magnetic ones, and its slab's moments needn't cancel", "with spins started as in the bulk, the joined cell has 0.0 µB, and its parts 0.0"], "moments_of_the_structures_atoms_bohr_magnetons": [-0.0, -0.0, 0.0, -0.0, 0.0, 0.0, 0.0, 0.0, 0.0, -0.0, -0.0, -0.0, 0.0, -0.0, 0.0, 0.0, 0.0, 0.0, 0.0, -0.0, 0.0, 0.0, 0.0, 0.0, 0.0, 0.0, 0.0, 0.0, 0.0, 0.0, 0.02, 0.01, -0.07, -4.19, -0.02, 0.02, 4.21, 0.03, -0.03, -4.21, -0.03, 0.03, 4.21, 0.03, -0.03, -4.21, -0.03, 0.03, 4.21, 0.03, -0.03, -4.2, -0.03, 0.05, 4.07, 0.04], "structure": {"cell_A": [[3.322, 0.0, 0.0], [0.0, 4.934, 0.0], [0.0, 0.0, 56.0]], "symbols": "Sc N Al N N Al N Sc Sc N Al N N Al N Sc Sc N Al N N Al N Sc Sc N Al N N Al N Sc F Mn F F Mn F F Mn F F Mn F F Mn F F Mn F F Mn F F Mn F", "substrate_atoms": 32, "positions_from_the_learned_potential_A": [[3.32, 4.9, 7.38], [3.32, 2.86, 7.41], [1.65, 2.43, 8.24], [1.65, 0.51, 8.39], [1.66, 2.97, 10.06], [1.66, 4.84, 10.18], [3.32, 0.31, 11.08], [3.32, 2.47, 11.13], [0.0, 0.0, 13.2], [0.0, 2.77, 13.25], [1.66, 2.38, 14.17], [1.66, 0.5, 14.29], [1.66, 2.96, 15.95], [1.66, 4.84, 16.06], [0.0, 0.31, 16.99], [0.0, 2.47, 17.04], [0.0, 0.0, 19.11], [0.0, 2.77, 19.16], [1.66, 2.38, 20.09], [1.66, 0.5, 20.21], [1.66, 2.96, 21.86], [1.66, 4.84, 21.98], [0.0, 0.31, 22.91], [0.0, 2.47, 22.95], [0.01, 0.01, 25.04], [0.01, 2.77, 25.04], [1.67, 2.39, 25.96], [1.67, 0.51, 26.14], [1.67, 3.01, 27.69], [1.67, 4.91, 27.97], [0.01, 0.42, 28.92], [0.01, 2.54, 28.82], [0.01, 1.12, 48.62], [1.67, 2.09, 47.69], [0.01, 3.06, 46.75], [1.67, 0.59, 46.24], [0.01, 4.56, 45.31], [1.67, 3.59, 44.38], [0.01, 1.12, 43.86], [1.67, 2.09, 42.93], [0.01, 3.06, 42.0], [1.67, 0.59, 41.49], [0.01, 4.56, 40.55], [1.67, 3.59, 39.62], [0.01, 1.12, 39.11], [1.67, 2.09, 38.18], [0.01, 3.06, 37.24], [1.67, 0.59, 36.73], [0.01, 4.56, 35.8], [1.67, 3.59, 34.87], [0.01, 1.12, 34.35], [1.67, 2.09, 33.42], [0.01, 3.06, 32.49], [1.67, 0.59, 31.98], [0.01, 4.56, 31.04], [1.67, 3.59, 30.11]], "relaxed_positions_A": [[3.32, 4.9, 7.38], [3.32, 2.86, 7.41], [1.65, 2.43, 8.24], [1.65, 0.51, 8.39], [1.66, 2.97, 10.06], [1.66, 4.84, 10.18], [3.32, 0.31, 11.08], [3.32, 2.47, 11.13], [0.0, 0.0, 13.2], [0.0, 2.77, 13.25], [1.66, 2.38, 14.17], [1.66, 0.5, 14.29], [1.66, 2.96, 15.95], [1.66, 4.84, 16.06], [0.0, 0.31, 16.99], [0.0, 2.47, 17.04], [0.0, 0.0, 19.11], [0.0, 2.77, 19.16], [1.66, 2.38, 20.09], [1.66, 0.5, 20.21], [1.66, 2.96, 21.86], [1.66, 4.84, 21.98], [0.0, 0.31, 22.91], [0.0, 2.47, 22.95], [0.01, -0.0, 25.03], [0.01, 2.77, 25.06], [1.67, 2.37, 25.99], [1.67, 0.49, 26.13], [1.67, 2.96, 27.74], [1.67, 4.85, 27.91], [0.01, 0.33, 28.87], [0.01, 2.5, 28.89], [0.01, 1.37, 48.39], [1.67, 2.34, 47.46], [0.01, 3.31, 46.53], [1.67, 0.84, 46.01], [0.01, 4.81, 45.08], [1.67, 3.84, 44.15], [0.01, 1.37, 43.64], [1.67, 2.34, 42.7], [0.01, 3.31, 41.77], [1.67, 0.84, 41.26], [0.01, 4.81, 40.33], [1.67, 3.84, 39.39], [0.01, 1.37, 38.88], [1.67, 2.34, 37.95], [0.01, 3.31, 37.02], [1.67, 0.84, 36.5], [0.01, 4.81, 35.57], [1.67, 3.82, 34.69], [0.01, 1.36, 34.1], [1.67, 2.36, 33.21], [0.01, 3.42, 32.41], [1.67, 0.74, 31.83], [0.01, 4.81, 30.88], [1.67, 3.05, 30.36]], "largest_force_eV_per_A": 0.054}, "run_times": ["structure search with the learned potential PET-MAD and D3 (56 atoms): 113 s on 16 vCPUs (AMD EPYC).", "r²SCAN+rVV10 potentials and edges of a bulk crystal in our DFT code, 2 runs (6 to 8 atoms): 4 to 6 s each on 16 vCPUs (AMD EPYC).", "HSE06 band edges of a bulk crystal in our DFT code, 2 runs (6 to 8 atoms): 5 to 20 s each on 16 vCPUs (AMD EPYC, Intel Xeon).", "r²SCAN+rVV10 relaxation of a slab in our DFT code, 3 runs (24 to 56 atoms): 24 to 556 s each on 16 vCPUs (AMD EPYC).", "r²SCAN+rVV10 single point of a slab in our DFT code, 3 runs (24 to 56 atoms): 15 to 58 s each on 16 vCPUs (AMD EPYC)."]}